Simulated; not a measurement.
{"series": "Covers on the 1.84 nm (010) film of NiSi (MnP type)", "what_changes": "the element on its upper face, at 3.5 atoms per nm²", "about": "These values are gathered from the members' own records, and the series may have further members that aren't given here. A pair of members is compared in the methods that have both. The methods disagree on it if two put it in opposite orders, each by more than any stated margin, and it's otherwise too close to tell if one is within that margin. Signs are counted likewise. A percentage is null where the mean size is within the margin. Agreement between methods doesn't show that they're right.", "quantities": [{"quantity": "the change in the ballistic conductance along [100], in % of the bare film's", "methods_and_checks": ["Plane-wave DFT in VASP, for perfect, free-standing cuts through the crystal, relaxed in r²SCAN, and scaled to each other method's lattice. The cover has one atom in each repeat of the bare film, or 3.5 per nm². It's perfectly ordered, so it changes the bands but scatters nothing. Its atoms lie 5.1 Å apart, in rows that are 5.6 Å apart and run at 0° to [100] and 90° to [001]. Sizes are nominal. The ballistic conductance counts the open channels at 300 K, and isn't a resistivity. It hasn't been checked against measurements."], "members": [{"member": "F", "r²SCAN": -12.0, "PBEsol": -12.0, "RPBE": -14.0}, {"member": "H", "r²SCAN": -17.0, "PBEsol": -18.0, "RPBE": -18.0}, {"member": "N", "r²SCAN": -21.0, "PBEsol": -20.0, "RPBE": -20.0}, {"member": "O", "r²SCAN": -22.0, "PBEsol": -21.0, "RPBE": -21.0}], "agreement": {"margin": 3.0, "all methods": {"on_each_member's_sign": {"agree": 4, "disagree": 0}, "on_each_pair's_order": {"agree": 3, "disagree": 0, "too_close_to_tell": 3}}, "PBEsol against r²SCAN": {"on_each_member's_sign": {"agree": 4, "disagree": 0}, "on_each_pair's_order": {"agree": 3, "disagree": 0, "too_close_to_tell": 3}, "mean_difference": 0.25, "mean_absolute_difference_as_percent_of_the_mean_size": 4.2, "mean_absolute_difference_in_changes_between_members_as_percent_of_their_mean_size": 20.6}, "RPBE against r²SCAN": {"on_each_member's_sign": {"agree": 4, "disagree": 0}, "on_each_pair's_order": {"agree": 3, "disagree": 0, "too_close_to_tell": 3}, "mean_difference": -0.25, "mean_absolute_difference_as_percent_of_the_mean_size": 6.9, "mean_absolute_difference_in_changes_between_members_as_percent_of_their_mean_size": 32.4}}}, {"quantity": "the change in the ballistic conductance along [001], in % of the bare film's", "methods_and_checks": ["Plane-wave DFT in VASP, for perfect, free-standing cuts through the crystal, relaxed in r²SCAN, and scaled to each other method's lattice. The cover has one atom in each repeat of the bare film, or 3.5 per nm². It's perfectly ordered, so it changes the bands but scatters nothing. Its atoms lie 5.1 Å apart, in rows that are 5.6 Å apart and run at 0° to [100] and 90° to [001]. Sizes are nominal. The ballistic conductance counts the open channels at 300 K, and isn't a resistivity. It hasn't been checked against measurements."], "members": [{"member": "F", "r²SCAN": -16.0, "PBEsol": -20.0, "RPBE": -15.0}, {"member": "H", "r²SCAN": -20.0, "PBEsol": -24.0, "RPBE": -18.0}, {"member": "N", "r²SCAN": -24.0, "PBEsol": -27.0, "RPBE": -22.0}, {"member": "O", "r²SCAN": -23.0, "PBEsol": -26.0, "RPBE": -18.0}], "agreement": {"margin": 3.0, "all methods": {"on_each_member's_sign": {"agree": 4, "disagree": 0}, "on_each_pair's_order": {"agree": 1, "disagree": 0, "too_close_to_tell": 5}}, "PBEsol against r²SCAN": {"on_each_member's_sign": {"agree": 4, "disagree": 0}, "on_each_pair's_order": {"agree": 3, "disagree": 0, "too_close_to_tell": 3}, "mean_difference": -3.5, "mean_absolute_difference_as_percent_of_the_mean_size": 16.9, "mean_absolute_difference_in_changes_between_members_as_percent_of_their_mean_size": 14.8}, "RPBE against r²SCAN": {"on_each_member's_sign": {"agree": 4, "disagree": 0}, "on_each_pair's_order": {"agree": 2, "disagree": 0, "too_close_to_tell": 4}, "mean_difference": 2.5, "mean_absolute_difference_as_percent_of_the_mean_size": 12.0, "mean_absolute_difference_in_changes_between_members_as_percent_of_their_mean_size": 44.4}}}]}